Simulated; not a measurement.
{"formula": "Ba3Ga(BO3)3", "space_group": "R-3", "property": "Bader charges", "method": {"name": "r²SCAN, with Bader's analysis of the density", "program": "our DFT code", "known_error": "In our tests on over 100 crystals, our DFT code's and VASP's mean charges of an element differed by 0.01 e in the median, and by about 0.3 e at most, in perchlorates, where our DFT code's match a calculation with all the electrons."}, "notes": ["A Bader charge is not an oxidation state: in a salt it's usually smaller, and in an alloy it also counts how the atoms share the space.", "Our own script averages the atoms' charges, and gives any maximum of the density on a bond between two like atoms of a non-metal or metalloid to those atoms.", "The remaining notes are on the crystal's structure and ground state.", "The gap in r²SCAN is typically 20 to 30% too narrow, by our tests."], "values": {"mean_charges_e": {"Ba": 1.62, "Ga": 2.05, "B": 2.39, "O": -1.56}, "mean_basin_volumes_Å3": {"Ba": 23.0, "Ga": 7.1, "B": 1.5, "O": 14.4}}, "structure": {"cell": {"a": 12.63, "c": 9.124}, "sites": [["Ba", "18f", 0.0381, 0.4715, 0.3025], ["Ga", "3a", 0, 0, 0], ["Ga", "3b", 0, 0, 0.5], ["B", "18f", 0.0522, 0.1762, 0.2332], ["O", "18f", 0.0144, 0.2563, 0.1903], ["O", "18f", 0.0267, 0.8881, 0.1359], ["O", "18f", 0.0458, 0.1486, 0.3815]], "relaxed_in": "r²SCAN", "starting_structure": "a guess, made by putting other elements into another crystal's structure, and relaxing or resizing it with learned potentials"}, "ground_state": {"method": "r²SCAN", "program": "our DFT code", "energy_above_hull_meV_per_atom": 0, "magnetic_order": "none"}, "run_times": {"this_property": ["Our DFT code, r²SCAN single point with Bader charges (32 atoms, 100 k-points): 15 s on 16 vCPUs (AMD EPYC)."]}}